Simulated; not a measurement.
{"material": "Fm-3m GeTe(100) on Fm-3m Ba₂MgWO₆(100)", "family": "junctions of semiconductors and insulators", "design": {"substrate": "Ba2MgWO6", "film": "GeTe Fm-3m", "fit": 1}, "method": "One abrupt interface between two stoichiometric slabs in vacuum, at 0 K, with the film strained to the substrate. Indices are on the axes of each space group's standard setting. Each crystal was relaxed beforehand in r²SCAN+rVV10 in VASP. The learned potential PET-MAD ranked its faces and endings, and with D3 chose the arrangement, and but for magnetic metals and some other magnets set the film's thinning and inner displacements and each slab's far face, which DFT holds as they are. r²SCAN+rVV10 in our DFT code (PAW, 480 eV, dipole correction) relaxed up to 6 Å on each side of the interface, and the same atoms of each slab alone, for up to three pairs of endings. The values are those of the pair with the highest work of separation less the cost of its two cuts, which is the potential's less what the bare slabs gain in DFT. Band edges are those of the unstrained bulk crystals in HSE06, plus any spin–orbit shift from r²SCAN in VASP, lined up by the atoms' potentials in each slab's middle, and followed to the interface along any field there.", "check_against_measurements": {"summary": "The valence offsets were compared with published measurements on 103 pairs, whatever face was measured, and the conduction offsets on 40, many of them derived from measured gaps. They were 0.91 and 0.93 eV off (root mean square). Half of the valence offsets were within 0.38 eV, but 19 missed by over 1 eV, and the worst by 3.9 eV. Sorted afterwards, those with a face that is said to be made neutral by a partly filled plane, or with a warning of a field, did no better than predicting no change, and those with a gap of over 6 eV were about 1.2 eV off. The work and the dipole are unchecked. About a fifth of the library was added after this comparison: most of its magnets, ordered alloys and semimetals, every crystal of over 24 atoms, and those with Pr, Nd or a noble gas.", "properties": {"valence offset": {"bar": "missed, with a mean error in a change of 0.92 eV, against a bar of 0.35 and 1.76 for predicting no change", "least_change_taken_as_resolved": "0.95 eV"}, "conduction offset": {"bar": "missed, with a mean error in a change of 0.70 eV, against a bar of 0.35 and 1.42 for predicting no change", "least_change_taken_as_resolved": "0.95 eV"}}}, "known_limit": "Our DFT code often warns that a k-mesh, which is shifted off Γ, lacks the crystal's symmetry. For 107 bulk crystals with that warning, the HSE06 gaps were within 0.1 eV of VASP's. Its effect on the slabs is untested.", "warnings": ["Spin–orbit coupling may close or invert GeTe's gap, which these edges don't allow for, so they may be out by a few tenths of an eV.", "Nothing tests how far the two crystals would react in time, or whether this interface could be grown. Other faces, endings or oxygen contents can give very different values."], "caution": "Some of these results are doubtful; see the notes after them.", "substrate": {"formula": "Ba2MgWO6", "space_group": "Fm-3m", "lattice_lengths_A": [8.076, 8.076, 8.076], "face": "(100)", "cells_in_the_ending": 1, "outer_planes_before_relaxing": "Ba₂O₂, MgWO₄ at 2.1 Å", "on_the_relaxed_bare_face": "each element's outermost atom lies at a depth of 0.0 Å for O, 0.2 Å for Ba, 2.0 Å for Mg and 2.1 Å for W", "hse06_gap_eV": 4.29, "r2scan_rvv10_gap_without_spin_orbit_coupling_eV": 3.31, "spin_orbit_coupling_included": true, "bare_ionisation_energy_eV": 5.09, "bare_electron_affinity_eV": 0.8}, "film": {"formula": "GeTe", "space_group": "Fm-3m", "lattice_lengths_A": [5.945, 5.945, 5.945], "face": "(100)", "cells_in_the_ending": 1, "outer_planes_before_relaxing": "GeTe, GeTe at 3.0 Å", "on_the_relaxed_bare_face": "each element's outermost atom lies at a depth of 0.0 Å for Te and 0.3 Å for Ge", "note": "The lattice lengths are the unstrained crystal's, and the bare levels the strained film's.", "hse06_gap_eV": 0.28, "r2scan_rvv10_gap_without_spin_orbit_coupling_eV": 0.12, "spin_orbit_coupling_included": true, "bare_ionisation_energy_eV": 4.29, "bare_electron_affinity_eV": 4.01}, "fit": "2 cells of GeTe(100) on 1 of Ba₂MgWO₆(100), with [010] along [011], in 32.6 Å² and 82 atoms; the film is strained by −3.9% and −3.9% in the plane and +1.0% along its normal", "values": {"valence_offset_eV": 3.58, "conduction_offset_eV": -0.42, "work_of_separation_J_per_m2": 0.96, "shortest_distance_across_A": 1.93, "interface_dipole_eV": 2.78, "alignment": "straddling (type I), with the lower conduction edge in GeTe and the higher valence edge in GeTe"}, "standard_errors": {"valence_offset_eV": 0.05, "conduction_offset_eV": 0.05, "interface_dipole_eV": 0.05}, "definitions": {"valence_offset_eV": "The film's valence edge less the substrate's.", "conduction_offset_eV": "The film's conduction edge less the substrate's.", "work_of_separation_J_per_m2": "The energy to part the interface into two relaxed slabs, with the film still strained.", "shortest_distance_across_A": "The shortest distance between an atom of the substrate and one of the film.", "interface_dipole_eV": "How far joining raises the film's levels against the substrate's, from where a common vacuum level puts them.", "standard_errors": "Rough allowances for tied endings, a field in a slab, charge in r²SCAN's bands or a semimetal's gap on the k-mesh. They aren't statistical, and leave out the method's own error."}, "search": ["the learned potential PET-MAD, with D3's dispersion, relaxed 30 placings of 3 pairs of endings, and has a work of separation of 1.00 J/m² for this one", "Ba₂MgWO₆ ends, before relaxing and in one cell of its face, in Ba₂O₂, MgWO₄ at 2.1 Å", "GeTe ends, before relaxing and in one cell of its face, in GeTe, GeTe at 3.0 Å"], "other_endings": ["in the same DFT with Ba₂MgWO₆ ending in MgWO₄, Ba₂O₂ at 2.0 Å, which ranks 0.34 J/m² behind: valence offset +2.36 eV, conduction offset −1.65 eV, dipole −0.72 eV and work of separation 0.62 J/m², with a bare ionisation energy of 7.36 eV for Ba₂MgWO₆ and Te–Mg nearest across (its joined cell's furthest atom, of Ge, moved 0.17 Å; less sure, for a field in a slab and next to no gap in the joined cell)", "in the same DFT with Ba₂MgWO₆ ending in BaO, MgWO₄ at 2.0 Å (the cut goes through a plane of Ba₂O₂, and leaves it partly filled, with BaO), which ranks 0.73 J/m² behind: valence offset +1.08 eV, conduction offset −2.93 eV, dipole +0.68 eV and work of separation 0.31 J/m², with a bare ionisation energy of 4.69 eV for Ba₂MgWO₆ and Te–O nearest across (its joined cell's furthest atom, of Ge, moved 0.24 Å; less sure, for a field in a slab)"], "bonding": "shortest distance across 1.93 Å (Ge–O, the film's atom first); contacts within 1.17 times their covalent radii and 0.7 Å of both atoms' shortest: Ge–O 3.1 per nm² at 1.93 Å, Te–Ba 6.1 per nm² at 3.48–3.49 Å", "structure": {"cell_A": [[5.71, 0.0, 0.0], [0.0, 5.71, 0.0], [0.0, 0.0, 56.0]], "symbols": "Mg W O O O O O Ba Ba O Mg W O O O O O Ba Ba O Mg W O O O O O Ba Ba O Mg W O O O O O Ba Ba O Mg W O O O O O Ba Ba O Ge Te Ge Te Ge Te Ge Te Ge Te Ge Te Ge Te Ge Te Ge Te Ge Te Ge Te Ge Te Ge Te Ge Te Ge Te Ge Te", "substrate_atoms": 50, "positions_from_the_learned_potential_A": [[2.86, 2.86, 6.76], [0.0, 5.71, 6.93], [1.33, 4.38, 6.75], [4.38, 1.33, 6.75], [1.33, 1.33, 6.75], [4.38, 4.38, 6.75], [0.0, 5.71, 8.76], [0.0, 2.85, 8.71], [2.86, 0.0, 8.71], [2.85, 2.85, 8.85], [5.71, 5.71, 10.84], [2.85, 2.86, 10.78], [4.22, 1.49, 10.79], [1.49, 4.22, 10.79], [4.22, 4.22, 10.79], [1.49, 1.49, 10.79], [2.86, 2.86, 12.72], [2.86, -0.0, 12.81], [-0.0, 2.86, 12.81], [0.0, -0.0, 12.9], [2.86, 2.86, 14.83], [0.0, -0.0, 14.83], [1.36, 4.35, 14.83], [4.35, 1.36, 14.83], [1.36, 1.36, 14.83], [4.35, 4.35, 14.83], [0.0, -0.0, 16.76], [-0.0, 2.86, 16.85], [2.86, -0.0, 16.85], [2.86, 2.86, 16.93], [0.0, 0.0, 18.86], [2.86, 2.86, 18.86], [4.22, 1.49, 18.86], [1.49, 4.22, 18.86], [4.22, 4.22, 18.86], [1.49, 1.49, 18.86], [2.86, 2.85, 20.81], [2.85, 0.0, 20.85], [0.0, 2.86, 20.85], [5.71, 5.71, 21.02], [2.86, 2.86, 22.83], [5.71, 0.0, 22.95], [1.38, 4.33, 22.97], [4.33, 1.38, 22.97], [1.38, 1.38, 22.97], [4.33, 4.34, 22.97], [5.71, 5.71, 24.83], [0.0, 2.86, 24.9], [2.85, 0.01, 24.9], [2.86, 2.84, 25.51], [5.66, 2.71, 49.09], [0.09, 5.65, 49.25], [0.02, 5.62, 46.44], [0.08, 2.8, 46.26], [0.03, 2.76, 43.39], [0.07, 5.64, 43.21], [0.03, 5.62, 40.39], [0.07, 2.78, 40.2], [0.03, 2.76, 37.38], [0.07, 5.64, 37.2], [0.03, 5.62, 34.38], [0.07, 2.78, 34.2], [5.69, 2.8, 31.34], [0.1, 5.62, 31.27], [0.03, 5.67, 28.55], [0.1, 2.76, 28.25], [2.8, 5.57, 49.09], [2.94, 2.8, 49.25], [2.87, 2.76, 46.44], [2.94, 5.65, 46.26], [2.89, 5.62, 43.39], [2.93, 2.78, 43.21], [2.89, 2.76, 40.39], [2.93, 5.64, 40.2], [2.89, 5.62, 37.38], [2.93, 2.78, 37.2], [2.89, 2.76, 34.38], [2.93, 5.64, 34.2], [2.89, 0.0, 31.33], [2.95, 2.76, 31.25], [2.89, 2.82, 27.4], [2.97, 5.62, 28.25]], "relaxed_positions_A": [[2.86, 2.86, 6.76], [0.0, 5.71, 6.93], [1.33, 4.38, 6.75], [4.38, 1.33, 6.75], [1.33, 1.33, 6.75], [4.38, 4.38, 6.75], [0.0, 5.71, 8.76], [0.0, 2.85, 8.71], [2.86, 0.0, 8.71], [2.85, 2.85, 8.85], [5.71, 5.71, 10.84], [2.85, 2.86, 10.78], [4.22, 1.49, 10.79], [1.49, 4.22, 10.79], [4.22, 4.22, 10.79], [1.49, 1.49, 10.79], [2.86, 2.86, 12.72], [2.86, 0.0, 12.81], [0.0, 2.86, 12.81], [0.0, 0.0, 12.9], [2.86, 2.86, 14.83], [0.0, 0.0, 14.83], [1.36, 4.35, 14.83], [4.35, 1.36, 14.83], [1.36, 1.36, 14.83], [4.35, 4.35, 14.83], [0.0, 0.0, 16.76], [0.0, 2.86, 16.85], [2.86, 0.0, 16.85], [2.86, 2.86, 16.93], [0.0, 0.0, 18.86], [2.86, 2.86, 18.86], [4.22, 1.49, 18.86], [1.49, 4.22, 18.86], [4.22, 4.22, 18.86], [1.49, 1.49, 18.86], [2.86, 2.85, 20.79], [2.86, 0.01, 20.88], [0.0, 2.86, 20.88], [5.7, 5.73, 20.98], [2.86, 2.87, 22.93], [5.71, 0.01, 22.93], [1.37, 4.35, 22.88], [4.34, 1.38, 22.96], [1.37, 1.38, 22.93], [4.34, 4.35, 22.92], [5.75, 5.69, 24.8], [0.06, 2.87, 24.9], [2.86, -0.03, 24.9], [2.76, 2.98, 25.15], [6.56, 1.93, 48.95], [0.99, 4.87, 49.11], [0.92, 4.83, 46.3], [0.99, 2.01, 46.12], [0.94, 1.98, 43.25], [0.97, 4.85, 43.06], [0.94, 4.83, 40.24], [0.97, 2.0, 40.06], [0.94, 1.98, 37.24], [0.97, 4.85, 37.06], [0.94, 4.83, 34.24], [0.97, 2.0, 34.06], [6.68, 1.98, 31.21], [0.95, 4.85, 31.14], [0.84, 4.92, 28.35], [0.9, 2.02, 28.18], [3.71, 4.78, 48.95], [3.85, 2.01, 49.11], [3.78, 1.98, 46.3], [3.84, 4.87, 46.12], [3.79, 4.83, 43.25], [3.83, 2.0, 43.06], [3.79, 1.98, 40.24], [3.83, 4.85, 40.06], [3.79, 4.83, 37.24], [3.83, 2.0, 37.06], [3.79, 1.98, 34.24], [3.83, 4.85, 34.06], [3.77, -0.98, 31.19], [3.83, 1.95, 31.16], [3.29, 2.49, 26.94], [3.79, 4.9, 28.17]], "largest_force_eV_per_A": 0.045}, "notes_on_the_results": {"warnings": ["The slab of GeTe carries a field, by which its levels are put 0.34 eV higher at the interface than in its middle. The values are less sure for that.", "In the slab of GeTe, the elements' potentials have shifted from the bulk's by amounts that differ by 0.25 eV, and their mean places its edges.", "The joined cell has next to no gap in r²SCAN, so the offsets depend on how the states there are filled.", "The joined cell has rearranged, moving an atom of Ge in GeTe by 1.5 Å, and another search could end elsewhere."]}, "run_times": ["structure search with the learned potential PET-MAD and D3 (82 atoms): 235 s on 16 vCPUs (AMD EPYC).", "r²SCAN+rVV10 potentials and edges of a bulk crystal in our DFT code, 2 runs (2 to 10 atoms): 3 to 14 s each on 16 vCPUs (AMD EPYC).", "HSE06 band edges of a bulk crystal in our DFT code, 2 runs (2 to 10 atoms): 5 to 14 s each on 16 vCPUs (AMD EPYC).", "r²SCAN+rVV10 relaxation of a slab in our DFT code, 8 runs (32 to 82 atoms): 61 to 1,436 s each on 16 vCPUs (AMD EPYC, Intel Xeon).", "r²SCAN+rVV10 single point of a slab in our DFT code, 7 runs (32 to 82 atoms): 26 to 396 s each on 16 vCPUs (AMD EPYC, Intel Xeon)."]}